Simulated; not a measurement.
{"material": "P4₂/mnm RuO₂(100) on Fddd Ag₂SeO₄(111)", "family": "metals on semiconductors and insulators", "design": {"substrate": "Ag2SeO4", "film": "RuO2", "fit": 1}, "method": "One abrupt interface between two stoichiometric slabs in vacuum, at 0 K, with the film strained to the substrate. Indices are on the axes of each space group's standard setting. Each crystal was relaxed beforehand in r²SCAN+rVV10 in VASP. The learned potential PET-MAD ranked its faces and endings, and with D3 chose the arrangement, and but for magnetic metals and some other magnets set the film's thinning and inner displacements and each slab's far face, which DFT holds as they are. r²SCAN+rVV10 in our DFT code (PAW, 480 eV, dipole correction) relaxed up to 6 Å on each side of the interface, and the same atoms of each slab alone, for up to three pairs of endings. The values are those of the pair with the highest work of separation less the cost of its two cuts, which is the potential's less what the bare slabs gain in DFT. Band edges are those of the unstrained bulk crystals in HSE06, plus any spin–orbit shift from r²SCAN in VASP, lined up by the atoms' potentials in each slab's middle, and followed to the interface along any field there.", "check_against_measurements": {"summary": "The barriers were compared with published measurements on 249 pairs, whatever face was measured and with a pair's two barriers related by its measured gap, and were 0.45 eV off for electrons and 0.53 for holes (root mean square), with the largest misses on wide gaps. Their differences between two substrates under one metal beat predicting none, though for electrons only narrowly without the gaps of over 5 eV, but those between two metals on one substrate didn't: they were 0.44 eV off against 0.38, though 70% of those measured at 0.2 eV or more had the right sign. The works were compared with those of 62 pairs, mostly from liquid drops on ceramics or glass and then raised by 28% (the median by which the solid metals' calculated surface energies exceed their liquids' measured surface tensions), and were 0.76 J/m² too high on average, most of all on nitrides, SiC and diamond, and their differences were worse than predicting none (1.04 against 0.54 J/m²). The dipole is unchecked. Where two metals' barriers were calculated to differ by 0.65 eV or more, the measured difference was typically a third of that, so a ranking of metals is the calculation's, and may not hold in real contacts. The 25 electron barriers that were calculated at 0.6 eV or less, with 1.5 eV or more for holes, were 0.5 eV too low on average. About a fifth of the library was added after this comparison: most of its magnets, ordered alloys and semimetals, every crystal of over 24 atoms, and those with Pr, Nd or a noble gas. Eleven electron barriers with those metals, seven of them Cr's, were then 0.77 eV off, or 0.43 without Cr on BN, which was 2.2 eV too low. Three more were stopped unfinished.", "properties": {"electron barrier": {"bar": "missed, with an error in a change of substrate of 0.63 eV, against a bar of 0.40 and 1.31 for predicting no change", "least_change_taken_as_resolved": "0.65 eV"}, "hole barrier": {"bar": "missed, with an error in a change of substrate of 0.80 eV, against a bar of 0.40 and 1.71 for predicting no change", "least_change_taken_as_resolved": "0.8 eV"}}, "failed": {"a barrier's change between two metals on one substrate": "an error of 0.44 eV, against a bar of 0.40 and 0.38 for predicting no change", "work of separation": "an error in a change of 1.04 J/m², against a bar of 0.45 and 0.54 for predicting no change"}}, "known_limit": "Against measurements of liquid metals on crystals with a gap, this method's works of separation did worse than predicting no change. They are those of ideal, clean faces, and can be many times the measured ones, above all on diamond, SiC and nitrides. Our DFT code often warns that a k-mesh, which is shifted off Γ, lacks the crystal's symmetry. For 107 bulk crystals with that warning, the HSE06 gaps were within 0.1 eV of VASP's. Its effect on the slabs is untested.", "warnings": ["Nothing tests how far the two crystals would react in time, or whether this interface could be grown. Other faces, endings or oxygen contents can give very different values."], "caution": "Some of these results are doubtful; see the notes after them.", "substrate": {"formula": "Ag2SeO4", "space_group": "Fddd", "lattice_lengths_A": [5.957, 10.39, 12.924], "face": "(111)", "cells_in_the_ending": 1, "outer_planes_before_relaxing": "Ag, O₂ at 0.8 Å, AgO at 1.2 Å, SeO at 1.5 Å", "on_the_relaxed_bare_face": "each element's outermost atom lies at a depth of 0.0 Å for O, 0.1 Å for Ag and 1.0 Å for Se", "hse06_gap_eV": 2.03, "r2scan_rvv10_gap_without_spin_orbit_coupling_eV": 0.72, "spin_orbit_coupling_included": true, "bare_ionisation_energy_eV": 6.74, "bare_electron_affinity_eV": 4.7}, "film": {"formula": "RuO2", "space_group": "P4_2/mnm", "lattice_lengths_A": [4.469, 4.469, 3.11], "face": "(100)", "cells_in_the_ending": 1, "outer_planes_before_relaxing": "O, Ru at 0.9 Å, O at 1.7 Å, O at 2.2 Å", "on_the_relaxed_bare_face": "each element's outermost atom lies at a depth of 0.0 Å for O and 1.0 Å for Ru", "note": "The lattice lengths are the unstrained crystal's, and the bare levels the strained film's.", "bare_work_function_eV": 5.92}, "fit": "6 cells of RuO₂(100) on 2 of Ag₂SeO₄(111), with [001] along [1-10], in 83.4 Å² and 248 atoms; the film is strained by +3.8% and −3.7% in the plane and −0.6% along its normal", "values": {"electron_barrier_eV": 0.92, "hole_barrier_eV": 1.11, "work_of_separation_J_per_m2": 0.59, "shortest_distance_across_A": 2.08, "interface_dipole_eV": 0.29}, "standard_errors": {}, "definitions": {"electron_barrier_eV": "The substrate's conduction edge less the Fermi level.", "hole_barrier_eV": "The Fermi level less the substrate's valence edge.", "work_of_separation_J_per_m2": "The energy to part the interface into two relaxed slabs, with the film still strained.", "shortest_distance_across_A": "The shortest distance between an atom of the substrate and one of the film.", "interface_dipole_eV": "How far joining raises the film's levels against the substrate's, from where a common vacuum level puts them."}, "search": ["the learned potential PET-MAD, with D3's dispersion, relaxed 32 placings, and has a work of separation of 0.55 J/m² for this one", "Ag₂SeO₄ ends, before relaxing and in one cell of its face, in Ag, O₂ at 0.8 Å, AgO at 1.2 Å, SeO at 1.5 Å", "RuO₂ ends, before relaxing and in one cell of its face, in O, Ru at 0.9 Å, O at 1.7 Å, O at 2.2 Å"], "other_endings": [], "bonding": "shortest distance across 2.08 Å (O–Ag, the film's atom first); contacts within 1.17 times their covalent radii and 0.7 Å of both atoms' shortest: O–Ag 3.6 per nm² at 2.08–2.33 Å, Ru–O 1.2 per nm² at 2.11 Å, Ru–Ag 1.2 per nm² at 3.26 Å", "structure": {"cell_A": [[5.988, 0.0, 0.0], [2.963, 13.919, 0.0], [0.0, 0.0, 50.4]], "symbols": "Ag O O O Ag O Se Se O Ag O O O Ag Ag O O O Ag O Se Se O Ag O O O Ag Ag O O O Ag O Se Se O Ag O O O Ag Ag O O O Ag O Se Se O Ag O O O Ag Ag O O O Ag O Se Se O Ag O O O Ag Ag O O O Ag O Se Se O Ag O O O Ag Ag O O O Ag O Se Se O Ag O O O Ag Ag O O O Ag O Se Se O Ag O O O Ag Ag O O O Ag O Se Se O Ag O O O Ag Ag O O O Ag O Se Se O Ag O O O Ag O Ru O O Ru O O Ru O O Ru O O Ru O O Ru O O Ru O O Ru O O Ru O O Ru O O Ru O O Ru O O Ru O O Ru O O Ru O O Ru O O Ru O O Ru O O Ru O O Ru O O Ru O O Ru O O Ru O O Ru O O Ru O O Ru O O Ru O O Ru O O Ru O O Ru O O Ru O O Ru O O Ru O O Ru O O Ru O O Ru O", "substrate_atoms": 140, "positions_from_the_learned_potential_A": [[4.7, 4.18, 6.65], [6.89, 4.9, 6.83], [2.84, 3.0, 6.52], [3.95, 6.31, 7.4], [0.14, 0.07, 7.53], [6.44, 2.42, 7.66], [1.65, 3.56, 7.5], [4.53, 6.73, 8.89], [4.28, 0.87, 8.78], [4.73, 3.1, 9.31], [2.26, 3.94, 9.01], [1.78, 0.39, 9.76], [5.15, 5.4, 9.7], [1.49, 5.97, 10.33], [1.49, 2.45, 10.81], [4.02, 3.17, 11.58], [5.74, 1.03, 11.79], [1.02, 4.39, 12.07], [4.54, 5.41, 12.11], [3.09, 0.79, 12.38], [4.41, 1.8, 12.44], [1.42, 4.8, 13.64], [2.75, 5.8, 13.7], [1.29, 1.19, 13.96], [4.81, 2.2, 14.0], [6.08, 5.57, 14.29], [1.82, 3.42, 14.49], [4.28, 4.19, 15.16], [4.57, 0.49, 15.71], [1.05, 1.25, 16.38], [4.26, 6.07, 16.58], [4.05, 2.48, 16.87], [1.58, 3.49, 16.91], [1.61, 5.83, 17.17], [2.93, 6.84, 17.23], [4.44, 2.88, 18.43], [5.77, 3.88, 18.49], [5.8, 6.23, 18.76], [1.85, 0.28, 18.8], [3.12, 3.65, 19.08], [4.84, 1.51, 19.29], [1.32, 2.27, 19.96], [3.09, 5.53, 20.51], [5.56, 6.29, 21.18], [1.3, 4.15, 21.38], [1.09, 0.56, 21.67], [4.61, 1.57, 21.71], [4.63, 3.91, 21.97], [5.96, 4.92, 22.03], [1.48, 0.96, 23.23], [2.81, 1.97, 23.29], [2.83, 4.31, 23.56], [6.35, 5.32, 23.6], [6.14, 1.73, 23.88], [3.36, 6.55, 24.09], [4.39, 0.4, 24.79], [6.12, 3.75, 25.39], [2.68, 4.48, 25.99], [4.35, 2.36, 26.08], [5.64, 7.15, 27.69], [3.62, 6.46, 26.61], [1.67, 2.11, 26.61], [3.02, 3.05, 26.8], [6.38, 5.99, 28.59], [5.79, 0.06, 28.1], [5.91, 2.28, 28.6], [3.37, 3.29, 28.37], [5.72, 5.94, 30.15], [6.16, 4.52, 27.9], [3.36, 5.21, 29.87], [6.18, 11.14, 6.65], [8.37, 11.86, 6.83], [4.33, 9.96, 6.52], [5.43, 13.27, 7.4], [1.62, 7.03, 7.53], [7.92, 9.38, 7.66], [3.13, 10.52, 7.5], [6.01, 13.69, 8.89], [5.76, 7.83, 8.78], [6.21, 10.06, 9.31], [3.74, 10.9, 9.01], [3.26, 7.34, 9.76], [6.64, 12.36, 9.7], [2.97, 12.93, 10.33], [2.97, 9.41, 10.81], [5.5, 10.13, 11.58], [7.22, 7.99, 11.79], [2.5, 11.35, 12.07], [6.03, 12.37, 12.11], [4.57, 7.75, 12.38], [5.9, 8.76, 12.44], [2.9, 11.76, 13.64], [4.23, 12.76, 13.7], [2.77, 8.15, 13.96], [6.29, 9.16, 14.0], [7.56, 12.53, 14.29], [3.3, 10.38, 14.49], [5.77, 11.15, 15.16], [6.06, 7.45, 15.71], [2.54, 8.21, 16.38], [5.74, 13.03, 16.58], [5.53, 9.44, 16.87], [3.06, 10.45, 16.91], [3.09, 12.79, 17.17], [4.41, 13.8, 17.23], [5.93, 9.84, 18.43], [7.25, 10.84, 18.49], [7.28, 13.19, 18.76], [3.33, 7.24, 18.8], [4.6, 10.61, 19.08], [6.32, 8.47, 19.29], [2.8, 9.23, 19.96], [4.57, 12.49, 20.51], [7.04, 13.25, 21.18], [2.78, 11.11, 21.38], [2.57, 7.52, 21.67], [6.09, 8.53, 21.71], [6.11, 10.87, 21.97], [7.44, 11.88, 22.03], [2.96, 7.92, 23.23], [4.29, 8.92, 23.29], [4.31, 11.27, 23.56], [7.84, 12.28, 23.6], [7.62, 8.69, 23.88], [4.84, 13.51, 24.09], [5.83, 7.21, 24.81], [7.65, 10.54, 25.31], [4.04, 11.27, 26.06], [5.77, 9.21, 25.86], [7.28, 12.57, 26.31], [4.57, 13.63, 26.47], [3.24, 8.82, 26.83], [4.54, 9.85, 26.75], [7.51, 12.89, 27.93], [2.01, 6.42, 28.69], [7.45, 9.17, 28.49], [5.16, 10.14, 28.26], [6.07, 13.49, 28.47], [8.03, 11.49, 28.67], [4.41, 11.9, 29.25], [2.63, 5.69, 43.88], [1.13, 5.21, 42.84], [2.63, 4.23, 41.96], [7.12, 6.6, 41.59], [2.62, 7.45, 40.62], [1.14, 3.67, 39.69], [2.63, 5.99, 39.35], [1.13, 5.14, 38.41], [2.63, 4.31, 37.44], [7.12, 6.62, 37.15], [2.62, 7.48, 36.18], [1.14, 3.7, 35.27], [2.64, 6.04, 34.86], [1.14, 5.15, 33.96], [2.61, 4.26, 33.0], [7.15, 6.52, 32.57], [2.57, 7.57, 31.69], [1.11, 3.22, 30.6], [2.64, 1.05, 43.88], [1.14, 0.57, 42.84], [5.6, 13.51, 41.96], [1.14, 1.96, 41.59], [2.63, 2.81, 40.62], [4.11, 12.95, 39.69], [2.64, 1.35, 39.35], [1.14, 0.5, 38.41], [5.6, 13.59, 37.44], [1.14, 1.99, 37.15], [2.64, 2.85, 36.2], [4.11, 12.96, 35.32], [2.64, 1.37, 34.94], [1.14, 0.48, 34.06], [5.59, 13.54, 33.15], [1.13, 1.85, 32.7], [2.58, 2.81, 31.81], [4.08, 13.18, 30.87], [5.62, 5.69, 43.88], [4.13, 5.21, 42.84], [5.62, 4.23, 41.96], [4.12, 6.6, 41.59], [5.62, 7.45, 40.62], [4.13, 3.67, 39.69], [5.62, 5.99, 39.35], [4.12, 5.14, 38.41], [5.62, 4.31, 37.44], [4.12, 6.62, 37.15], [5.62, 7.47, 36.19], [4.13, 3.72, 35.24], [5.62, 6.03, 34.86], [4.12, 5.18, 33.91], [5.64, 4.28, 33.02], [4.12, 6.58, 32.52], [5.69, 7.5, 31.59], [4.13, 3.43, 30.87], [5.63, 1.05, 43.88], [4.14, 0.57, 42.84], [8.6, 13.51, 41.96], [4.13, 1.96, 41.59], [5.63, 2.81, 40.62], [7.1, 12.95, 39.69], [5.63, 1.35, 39.35], [4.13, 0.5, 38.41], [8.6, 13.59, 37.44], [4.13, 1.99, 37.15], [5.62, 2.85, 36.2], [7.1, 12.96, 35.3], [5.63, 1.38, 34.94], [4.14, 0.5, 34.02], [8.6, 13.52, 33.16], [4.13, 1.94, 32.69], [5.68, 2.85, 31.82], [7.1, 12.91, 30.99], [2.62, 10.33, 43.88], [7.11, 9.85, 42.84], [2.62, 8.87, 41.96], [7.11, 11.24, 41.59], [2.61, 12.09, 40.62], [7.11, 8.31, 39.69], [2.62, 10.63, 39.35], [7.11, 9.78, 38.41], [2.62, 8.95, 37.44], [7.1, 11.26, 37.15], [2.61, 12.08, 36.19], [7.1, 8.34, 35.25], [2.62, 10.63, 34.85], [7.08, 9.78, 33.93], [2.61, 8.9, 33.04], [7.09, 11.21, 32.58], [2.65, 12.23, 31.79], [7.17, 8.39, 30.64], [5.61, 10.33, 43.88], [4.11, 9.85, 42.84], [5.61, 8.87, 41.96], [4.11, 11.24, 41.59], [5.61, 12.09, 40.62], [4.12, 8.31, 39.69], [5.61, 10.63, 39.35], [4.11, 9.78, 38.41], [5.61, 8.95, 37.44], [4.11, 11.26, 37.15], [5.61, 12.1, 36.21], [4.13, 8.32, 35.26], [5.61, 10.66, 34.88], [4.15, 9.74, 33.94], [5.63, 8.85, 32.97], [4.12, 11.13, 32.58], [5.55, 12.24, 31.8], [4.09, 8.15, 30.78]], "relaxed_positions_A": [[4.7, 4.18, 6.65], [6.89, 4.9, 6.83], [2.84, 3.0, 6.52], [3.95, 6.31, 7.4], [0.14, 0.07, 7.53], [6.44, 2.42, 7.66], [1.65, 3.56, 7.5], [4.53, 6.73, 8.89], [4.28, 0.87, 8.78], [4.73, 3.1, 9.31], [2.26, 3.94, 9.01], [1.78, 0.39, 9.76], [5.15, 5.4, 9.7], [1.49, 5.97, 10.33], [1.49, 2.45, 10.81], [4.02, 3.17, 11.58], [5.74, 1.03, 11.79], [1.02, 4.39, 12.07], [4.54, 5.41, 12.11], [3.09, 0.79, 12.38], [4.41, 1.8, 12.44], [1.42, 4.8, 13.64], [2.75, 5.8, 13.7], [1.29, 1.19, 13.96], [4.81, 2.2, 14.0], [6.08, 5.57, 14.29], [1.82, 3.42, 14.49], [4.28, 4.19, 15.16], [4.57, 0.49, 15.71], [1.05, 1.25, 16.38], [4.26, 6.07, 16.58], [4.05, 2.48, 16.87], [1.58, 3.49, 16.91], [1.61, 5.83, 17.17], [2.93, 6.84, 17.23], [4.44, 2.88, 18.43], [5.77, 3.88, 18.49], [5.8, 6.23, 18.76], [1.85, 0.28, 18.8], [3.12, 3.65, 19.08], [4.84, 1.51, 19.29], [1.32, 2.27, 19.96], [3.09, 5.53, 20.51], [5.56, 6.29, 21.18], [1.3, 4.15, 21.38], [1.09, 0.56, 21.67], [4.61, 1.57, 21.71], [4.63, 3.91, 21.97], [5.96, 4.92, 22.03], [1.48, 0.96, 23.23], [2.81, 1.97, 23.29], [2.83, 4.31, 23.56], [6.35, 5.32, 23.6], [6.14, 1.73, 23.88], [3.36, 6.55, 24.09], [4.36, 0.4, 24.76], [6.05, 3.75, 25.37], [2.59, 4.49, 25.98], [4.28, 2.37, 26.07], [5.55, 7.11, 27.71], [3.59, 6.44, 26.59], [1.59, 2.1, 26.58], [2.93, 3.05, 26.77], [6.34, 5.98, 28.59], [5.8, 0.06, 28.11], [5.73, 2.29, 28.55], [3.29, 3.29, 28.35], [5.69, 5.93, 30.16], [6.15, 4.5, 27.93], [3.36, 5.22, 29.76], [6.18, 11.14, 6.65], [8.37, 11.86, 6.83], [4.33, 9.96, 6.52], [5.43, 13.27, 7.4], [1.62, 7.03, 7.53], [7.92, 9.38, 7.66], [3.13, 10.52, 7.5], [6.01, 13.69, 8.89], [5.76, 7.83, 8.78], [6.21, 10.06, 9.31], [3.74, 10.9, 9.01], [3.26, 7.34, 9.76], [6.64, 12.36, 9.7], [2.97, 12.93, 10.33], [2.97, 9.41, 10.81], [5.5, 10.13, 11.58], [7.22, 7.99, 11.79], [2.5, 11.35, 12.07], [6.03, 12.37, 12.11], [4.57, 7.75, 12.38], [5.9, 8.76, 12.44], [2.9, 11.76, 13.64], [4.23, 12.76, 13.7], [2.77, 8.15, 13.96], [6.29, 9.16, 14.0], [7.56, 12.53, 14.29], [3.3, 10.38, 14.49], [5.77, 11.15, 15.16], [6.06, 7.45, 15.71], [2.54, 8.21, 16.38], [5.74, 13.03, 16.58], [5.53, 9.44, 16.87], [3.06, 10.45, 16.91], [3.09, 12.79, 17.17], [4.41, 13.8, 17.23], [5.93, 9.84, 18.43], [7.25, 10.84, 18.49], [7.28, 13.19, 18.76], [3.33, 7.24, 18.8], [4.6, 10.61, 19.08], [6.32, 8.47, 19.29], [2.8, 9.23, 19.96], [4.57, 12.49, 20.51], [7.04, 13.25, 21.18], [2.78, 11.11, 21.38], [2.57, 7.52, 21.67], [6.09, 8.53, 21.71], [6.11, 10.87, 21.97], [7.44, 11.88, 22.03], [2.96, 7.92, 23.23], [4.29, 8.92, 23.29], [4.31, 11.27, 23.56], [7.84, 12.28, 23.6], [7.62, 8.69, 23.88], [4.84, 13.51, 24.09], [5.82, 7.21, 24.79], [7.67, 10.54, 25.3], [4.06, 11.26, 26.07], [5.78, 9.19, 25.89], [7.27, 12.56, 26.32], [4.59, 13.62, 26.47], [3.23, 8.82, 26.81], [4.54, 9.84, 26.76], [7.51, 12.89, 27.93], [1.94, 6.48, 28.68], [7.44, 9.16, 28.46], [5.14, 10.12, 28.28], [6.09, 13.54, 28.47], [8.0, 11.5, 28.69], [4.42, 11.92, 29.2], [2.65, 5.69, 43.81], [1.16, 5.2, 42.77], [2.66, 4.22, 41.89], [7.14, 6.59, 41.52], [2.65, 7.44, 40.55], [1.16, 3.67, 39.62], [2.65, 5.99, 39.27], [1.16, 5.13, 38.34], [2.66, 4.31, 37.37], [7.14, 6.62, 37.08], [2.65, 7.48, 36.13], [1.16, 3.71, 35.19], [2.66, 6.04, 34.8], [1.16, 5.15, 33.9], [2.65, 4.26, 32.95], [7.16, 6.53, 32.52], [2.6, 7.56, 31.64], [1.16, 3.29, 30.64], [2.66, 1.05, 43.81], [1.17, 0.56, 42.77], [5.63, 13.5, 41.89], [1.17, 1.95, 41.52], [2.66, 2.8, 40.55], [4.14, 12.95, 39.62], [2.66, 1.35, 39.27], [1.17, 0.49, 38.34], [5.63, 13.58, 37.37], [1.16, 1.98, 37.08], [2.66, 2.85, 36.12], [4.14, 12.97, 35.23], [2.67, 1.38, 34.87], [1.17, 0.49, 33.97], [5.63, 13.53, 33.09], [1.17, 1.88, 32.64], [2.65, 2.82, 31.75], [4.12, 13.18, 30.83], [5.65, 5.69, 43.81], [4.15, 5.2, 42.77], [5.65, 4.22, 41.89], [4.15, 6.59, 41.52], [5.65, 7.44, 40.55], [4.16, 3.67, 39.62], [5.65, 5.99, 39.27], [4.15, 5.13, 38.34], [5.65, 4.31, 37.37], [4.15, 6.62, 37.08], [5.65, 7.48, 36.13], [4.16, 3.72, 35.17], [5.65, 6.04, 34.8], [4.15, 5.18, 33.85], [5.66, 4.27, 32.96], [4.14, 6.57, 32.47], [5.69, 7.5, 31.57], [4.18, 3.42, 30.75], [5.66, 1.05, 43.81], [4.16, 0.56, 42.77], [8.62, 13.5, 41.89], [4.16, 1.95, 41.52], [5.66, 2.8, 40.55], [7.13, 12.95, 39.62], [5.66, 1.35, 39.27], [4.16, 0.49, 38.34], [8.62, 13.58, 37.37], [4.16, 1.98, 37.08], [5.65, 2.85, 36.13], [7.13, 12.95, 35.23], [5.66, 1.38, 34.87], [4.17, 0.48, 33.97], [8.63, 13.5, 33.09], [4.17, 1.89, 32.61], [5.68, 2.84, 31.76], [7.13, 12.91, 30.94], [2.64, 10.32, 43.81], [7.14, 9.84, 42.77], [2.65, 8.86, 41.89], [7.13, 11.23, 41.52], [2.64, 12.08, 40.55], [7.14, 8.31, 39.62], [2.64, 10.63, 39.27], [7.14, 9.77, 38.34], [2.65, 8.94, 37.37], [7.13, 11.26, 37.08], [2.64, 12.09, 36.13], [7.14, 8.35, 35.19], [2.65, 10.64, 34.8], [7.12, 9.77, 33.87], [2.65, 8.89, 32.99], [7.12, 11.19, 32.51], [2.67, 12.21, 31.73], [7.15, 8.38, 30.63], [5.64, 10.32, 43.81], [4.14, 9.84, 42.77], [5.64, 8.86, 41.89], [4.14, 11.23, 41.52], [5.64, 12.08, 40.55], [4.15, 8.31, 39.62], [5.64, 10.63, 39.27], [4.14, 9.77, 38.34], [5.64, 8.94, 37.37], [4.14, 11.26, 37.08], [5.63, 12.1, 36.14], [4.15, 8.33, 35.19], [5.64, 10.66, 34.82], [4.16, 9.74, 33.89], [5.65, 8.84, 32.94], [4.14, 11.14, 32.53], [5.59, 12.22, 31.75], [4.13, 8.18, 30.76]], "largest_force_eV_per_A": 0.053}, "notes_on_the_results": {"warnings": ["The joined cell has rearranged, moving an atom of O in Ag₂SeO₄ by 2.0 Å, and another search could end elsewhere."]}, "run_times": ["structure search with the learned potential PET-MAD and D3 (248 atoms): 596 s on 16 vCPUs (Intel Xeon).", "r²SCAN+rVV10 potentials and edges of a bulk crystal in our DFT code (14 atoms): 7 s on 16 vCPUs (AMD EPYC).", "HSE06 band edges of a bulk crystal in our DFT code (14 atoms): 20 s on 16 vCPUs (AMD EPYC).", "r²SCAN+rVV10 relaxation of a slab in our DFT code, 3 runs (108 to 248 atoms): 429 to 2,965 s each on 16 vCPUs (Intel Xeon).", "r²SCAN+rVV10 single point of a slab in our DFT code (248 atoms): 282 s on 60 vCPUs (Intel Xeon).", "r²SCAN+rVV10 single point of a slab in our DFT code, 2 runs (108 to 140 atoms): 147 to 251 s each on 16 vCPUs (Intel Xeon)."]}